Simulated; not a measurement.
{"film": "amorphous In–Zn oxide (In:Zn = 1:5)", "defect": "one added F", "series": "Added F atoms in amorphous In–Zn oxide (In:Zn = 1:5), from site to site", "method": "Plane-wave PAW DFT in our DFT code, at the one k-point (¼, ¼, ¼) and at the film's own fixed lattice. r²SCAN found the structures, with the middle of a smooth cutoff at 330 eV in the searches and then at 540 eV. HSE06, DD-PBE0 and HISS are single points at those structures, at 510 eV. DD-PBE0 has 1/ε∞ = 0.253 of exact exchange, by the film's calculated ε∞, and HISS is a double range-separated hybrid. An even number of electrons was relaxed without spin, and then tested for a lower magnetic state in r²SCAN, but not in the hybrids. \"HSE06, relaxed\" is no single point, but has each structure converged again in HSE06. At each charge DFT relaxed starting structures about the site. Where a first round of those gave a form of the wanted sort, with an even number of electrons, a learned potential proposed more. The lowest form of that sort was taken, which needn't be the lowest in the cell. Where hops were searched, it then settled, step by step, into any lower minimum that it reaches with its charge kept, either over less than 0.2 eV or, if that minimum is no hop away, by a way no higher than its lowest hop. The film wasn't annealed about it. Only the ion F⁻ was searched, between the film's atoms or in the place of an O that it pushes out. The first starts lay within about 3.5 Å of the chosen O, and were followed wherever they relaxed to. A hop moves the defect by over 1.5 Å, or changes which anions are bonded to each other. It keeps its charge all the way, and in r²SCAN has a barrier back of at least 0.15 eV. Ways on which the charge leaves for a band weren't aimed at, and don't count. A move of under 2.5 Å counts only if the ion both loses a metal and gains one. Changing places with an O was hardly searched. A hop may only cross the void that it's in, and leaving that can take several times as much, so the lowest doesn't show how mobile it is. A hop's barrier is r²SCAN's highest saddle over the start, with no zero-point energy or correction for images. Where it has several, those within 0.1 eV of that one were tested too, and some lower ones, as where its prefactor is large. Its rate adds the waiting time over any of them that lengthens the wait by a quarter or more in some method. An untested one may still be the slowest. A rate is along that one way, and counts no time in any minimum but the start. A hop's end may fall further. A single hop may be undone, so these aren't the activation energies of diffusion. Climbing-image nudged elastic bands (NEBs) ran towards the likeliest neighbouring minima. A saddle was sought at each hump, and any that converged was relaxed down both sides, until saddles, or NEBs with no hump, joined the two ends, or a few rounds had run. The lowest hops found are given, with each sort of end in turn. Rates are from harmonic transition-state theory with quantum modes and no thermal expansion, times Skodje and Truhlar's tunnelling factor for a parabolic barrier. A prefactor is one saddle's rate divided by exp(−barrier/kT), so it includes the zero-point energy, which the barrier leaves out. Every method's rate has r²SCAN's prefactor, in which any other mode within 15 cm⁻¹ of zero counts as 15. The modes are the whole cell's, at the lower cutoff. Structures and charges are r²SCAN's. A way that was still unjoined after a few rounds of NEBs was dropped, unless those put it under every joined hop, in which case more were run. In, Ga and Zn count as bonded to O, F or N within 2.65, 2.35 and 2.5 Å, and to Cl within 0.35 more. Two anions are bonded within 2.1 Å, or 2.3 with Cl. A metal's count of O leaves out an added O₂. Its bond to O is broken or made if it passes that length by 0.15 Å on both sides.", "film's_making": "The film is modelled by 6 cubic, periodic and stoichiometric cells of 150 atoms, with no surface and no hydrogen of their own. A learned potential cooled each from a melt, at 30 K/ps from 1,900 to 700 K, at no pressure. Most compositions were cooled more slowly, but those like this one then tend to crystallise. 2 more of this film's cells were dropped for beginning to crystallise. r²SCAN relaxed the cells to zero pressure, though a cube keeps a shear stress of about 1 GPa, and aged them: it put a vacancy (neutral, and +2) or a proton at each O, or a hydride beside each metal atom, relaxed, undid that and relaxed again, and kept any form that was over 0.04 eV lower with no O–O or metal–metal bond. A wider search can still find lower ones. A sputtered or ALD film isn't made so, and its structure may differ.", "known_errors": "At 14 sites of seven such defects in two compositions, r²SCAN's search was repeated with about twice the starts and paths. Two, of F and Cl in an O's place, found lower starts and hadn't ended. Of the others' 14 lowest barriers, eight stayed within 0.05 eV, and six fell, by 3 to 23%, so a lower hop is often missed. Converged again in cells four times as large, in r²SCAN at the lower cutoff, 13 barriers moved by 0.06 eV (root mean square; 4% of their mean), and one of them by about 20%. Another, which moves 26 atoms, didn't converge there. At the same structures, 94 r²SCAN barriers, none of them O₂'s, differed in VASP by 0.05 eV (root mean square; 4% of their mean), and the oxide ion's by 9%. Against the RPA at the same structures, 131 barriers of F, Cl, N₂ and the oxide ion differed by 8% in r²SCAN, 4% in HSE06, 5% in DD-PBE0 and 14% in HISS (root mean squares, over their mean of 1.3 eV). These defects' prefactors weren't tested, and nor was the harmonic approximation.", "lab_check": "We know of no measured barrier or rate that is surely this defect's, so these values are unchecked.", "cell": {"atoms": "In12 Zn60 O78", "side_Å": 12.22, "film's_density_g/cm³": 5.92}, "site": "cell 6, site 72, an O that was chosen at random, apart from its cell's others", "charges": [{"charge": "−1", "start": {"it_is": "a fluoride ion", "its_anions": [{"atom": "F", "its_metals_(and_how_many_O_each_has)": "Zn at 1.98 Å (3 O), Zn at 1.98 Å (3 O)", "Bader_charge_e": -0.8}]}, "search": "21 relaxations at neighbouring places, 35 NEBs and 37 saddles, some of which may be the same", "hops": [{"hop": "F moves to another place", "its_move_Å": 3.67, "its_metals": {"kept": "Zn", "lost": "Zn", "gained": "Zn2"}, "saddles_on_the_way": 2, "film's_change": {"furthest_move": "F by 3.67 Å", "move_over_0.5_Å": "1 F, 4 O and 1 In", "bonds_broken": "1 In–O and 1 Zn–O", "bonds_made": "1 In–O and 3 Zn–O"}, "saddle": {"its_unstable_mode_moves_most": "F", "its_anions": [{"atom": "F", "its_metals_(and_how_many_O_each_has)": "Zn at 1.95 Å (3 O), Zn at 1.98 Å (4 O), In at 2.45 Å (4 O)", "Bader_charge_e": -0.8}], "atoms_within_3.5_Å_of_the_moving_F_xyz": "F 0.00 0.00 0.00; Zn 0.38 -1.81 -0.63; Zn -0.97 1.23 1.22; O 0.82 2.21 0.53; In 2.26 0.72 0.60; O 2.18 -1.28 -0.01; O -2.29 -0.60 1.15; Zn 0.75 2.22 -1.55; O -1.10 2.00 -1.66; O -1.44 -2.39 -0.79; Zn -1.25 -2.09 1.67; O -0.50 1.16 3.14; O 1.29 -2.30 -2.26; O 2.26 1.13 -2.39; O 2.38 -0.11 2.55", "imaginary_wavenumber_cm⁻¹": 68}, "end": {"it_is": "a fluoride ion", "its_anions": [{"atom": "F", "its_metals_(and_how_many_O_each_has)": "Zn at 2.01 Å (4 O), Zn at 2.04 Å (4 O), Zn at 2.42 Å (3 O)", "Bader_charge_e": -0.81}]}, "end_over_the_start_eV": {"r²SCAN": 0.71, "HSE06": 0.72, "DD-PBE0": 0.72, "HISS": 0.86}, "barrier_eV": {"r²SCAN": 1.04, "HSE06": 0.97, "DD-PBE0": 0.97, "HISS": 0.97}, "barrier's_range_across_methods": {"eV": 0.07, "percent_of_their_mean": 7}, "zero-point_change_eV": -0.02, "rates": {"100 °C": {"prefactor_THz": 19.0, "log10_of_the_rate_per_second": {"r²SCAN": -0.7, "HSE06": 0.2, "DD-PBE0": 0.2, "HISS": 0.1}, "range_in_decades": 0.9}, "250 °C": {"prefactor_THz": 20.0, "log10_of_the_rate_per_second": {"r²SCAN": 3.3, "HSE06": 4.0, "DD-PBE0": 3.9, "HISS": 3.9}, "range_in_decades": 0.7}, "400 °C": {"prefactor_THz": 20.0, "log10_of_the_rate_per_second": {"r²SCAN": 5.5, "HSE06": 6.0, "DD-PBE0": 6.0, "HISS": 6.0}, "range_in_decades": 0.5}}}, {"hop": "F moves to another place", "its_move_Å": 3.43, "its_metals": {"kept": "Zn", "lost": "Zn", "gained": "Zn3"}, "saddles_on_the_way": 1, "film's_change": {"furthest_move": "F by 3.43 Å", "move_over_0.5_Å": "1 F and 1 O"}, "saddle": {"its_unstable_mode_moves_most": "F", "its_anions": [{"atom": "F", "its_metals_(and_how_many_O_each_has)": "Zn at 1.88 Å (3 O), Zn at 2.04 Å (3 O), Zn at 2.11 Å (4 O)", "Bader_charge_e": -0.79}], "atoms_within_3.5_Å_of_the_moving_F_xyz": "F 0.00 0.00 0.00; Zn -1.55 0.42 -0.98; Zn 1.04 0.54 1.68; Zn 1.47 0.12 -1.51; O 2.37 0.17 0.25; O -0.62 -0.27 2.38; O -0.36 0.10 -2.49; Zn -0.73 -2.09 1.82; O -2.91 0.06 0.37; O -1.54 -2.59 0.06; O 1.11 -2.71 1.40; Zn 2.16 -2.48 -0.15; O -2.20 2.20 -1.33; Zn -2.50 0.35 2.30; Zn -0.47 -3.08 -1.49", "imaginary_wavenumber_cm⁻¹": 120}, "end": {"it_is": "a fluoride ion", "its_anions": [{"atom": "F", "its_metals_(and_how_many_O_each_has)": "Zn at 2.09 Å (4 O), Zn at 2.11 Å (4 O), Zn at 2.12 Å (3 O), Zn at 2.46 Å (3 O)", "Bader_charge_e": -0.81}]}, "end_over_the_start_eV": {"r²SCAN": 0.65, "HSE06": 0.67, "DD-PBE0": 0.67, "HISS": 0.75}, "barrier_eV": {"r²SCAN": 1.16, "HSE06": 1.18, "DD-PBE0": 1.18, "HISS": 1.25}, "barrier's_range_across_methods": {"eV": 0.09, "percent_of_their_mean": 8}, "zero-point_change_eV": -0.01, "rates": {"100 °C": {"prefactor_THz": 4.5, "log10_of_the_rate_per_second": {"r²SCAN": -3.0, "HSE06": -3.3, "DD-PBE0": -3.3, "HISS": -4.3}, "range_in_decades": 1.3}, "250 °C": {"prefactor_THz": 4.5, "log10_of_the_rate_per_second": {"r²SCAN": 1.5, "HSE06": 1.3, "DD-PBE0": 1.3, "HISS": 0.6}, "range_in_decades": 0.9}, "400 °C": {"prefactor_THz": 4.5, "log10_of_the_rate_per_second": {"r²SCAN": 4.0, "HSE06": 3.8, "DD-PBE0": 3.8, "HISS": 3.3}, "range_in_decades": 0.7}}}], "barriers_of_the_other_hops_that_were_found,_in_r²SCAN_at_the_lower_cutoff_eV": [1.3, 2.13], "notes": ["At the start, relaxing in HSE06 led to another structure, with a move of 0.6 Å, so that has no value."]}], "note_on_the_runs": "A run of rough relaxations has up to four, with the time of all and the steps of the longest.", "run_times": ["rough r²SCAN relaxations of a search, in our DFT code, 6 runs (151 atoms): 163 to 643 s each on 4 vCPUs (AMD EPYC, AMD EPYC 9755).", "rough r²SCAN bands, with their saddles and descents, in our DFT code, 35 runs (151 atoms): 170 to 3,902 s each on 4 vCPUs (AMD EPYC, AMD EPYC 9755, Intel Xeon).", "r²SCAN saddle search and single point, in our DFT code, 2 runs (151 atoms): 165 to 253 s each on 8 vCPUs (AMD EPYC, Intel Xeon 6975P-C).", "single points in HSE06, DD-PBE0, HISS, with the search for lower states, in our DFT code, 4 runs (151 atoms): 36 to 47 s each on one H100.", "HSE06 saddle search and single point, in our DFT code, 2 runs (151 atoms): 24 s each on one H100.", "r²SCAN relaxation and single point, in our DFT code, 2 runs (151 atoms): 134 to 189 s each on 8 vCPUs (AMD EPYC, AMD EPYC 9755).", "HSE06 relaxation and single point, in our DFT code, 2 runs (151 atoms): 25 to 28 s each on one H100.", "the whole cell's rough r²SCAN force constants, by finite differences, in our DFT code, 3 runs (151 atoms): 145 to 185 s each on one H100."]}